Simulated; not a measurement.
{"formula": "AlS", "space_group": "P6_3/mmc", "property": "effective masses", "method": {"name": "r²SCAN+rVV10 without spin–orbit coupling or phonons, as the bare bands' conductivity masses, averaged over each edge's carriers at 300 K", "program": "The DFT code and BoltzTraP2 26.3.1", "known_error": "In our tests against HSE06 with spin–orbit coupling, r²SCAN's mean masses were 8% off for the electrons of 12 semiconductors and 13% off for the holes of nine, which were mostly too light."}, "notes": ["A carrier's mass is the harmonic mean over directions.", "The distance to the next band is the least at one k-point, among the states within 0.1 eV of the edge.", "Coordinates of k are in the reciprocal axes of the conventional cell.", "The remaining notes are on the crystal's structure and ground state.", "The gap in r²SCAN+rVV10 is typically 20 to 30% too narrow, by our tests."], "values": {"electron_mass_mₑ": 0.55, "electron_masses_by_direction_mₑ": {"in the ab plane": 0.52, "along c": 0.62}, "electron_density_of_states_mass_mₑ": 1.2, "effective_density_of_conduction_states_at_300_K_per_cm3": 3.4e+19, "conduction_bottom_at": "M", "distance_to_the_next_conduction_band_eV": 0.24, "hole_mass_mₑ": 0.76, "hole_masses_by_direction_mₑ": {"in the ab plane": 5.1, "along c": 0.28}, "hole_density_of_states_mass_mₑ": 3.2, "effective_density_of_valence_states_at_300_K_per_cm3": 1.4e+20, "valence_top_at": "near k = (0.06, 0, 0)", "distance_to_the_next_valence_band_eV": 0.67}, "structure": {"cell": {"a": 3.563, "c": 15.902}, "sites": [["Al", "4f", "1/3", "2/3", 0.1685], ["S", "4f", "1/3", "2/3", 0.6026]], "relaxed_in": "r²SCAN+rVV10", "starting_structure": "a guess, made by putting other elements into another crystal's structure, and relaxing or resizing it with learned potentials"}, "ground_state": {"method": "r²SCAN+rVV10", "program": "dft", "energy_above_hull_meV_per_atom": 39, "magnetic_order": "none"}, "run_times": {"this_property": ["r²SCAN+rVV10 single point with band energies, 2 runs (8 atoms, 98 k-points): 7 s (bands at 1 k-point) and 8 s (bands at 38 k-points) on 4 vCPUs (Intel Xeon).", "r²SCAN+rVV10 single point with band energies, 5 runs (8 atoms, 98 k-points): from 3 s (bands at 230 k-points) to 7 s (bands at 173 k-points) on 16 vCPUs, summing to 24 s.", "BoltzTraP2, band interpolation and Boltzmann transport (8 atoms, 4 bands, 648 irreducible k-points): 38 s on 4 vCPUs (Intel Xeon).", "Together these used 9.9 vCPU-minutes."]}}